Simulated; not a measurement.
{"film": "amorphous In–Ga–Zn oxide (In:Ga:Zn = 2:1:3)", "defect": "one added O", "series": "Added O atoms in amorphous In–Ga–Zn oxide (In:Ga:Zn = 2:1:3), from site to site", "method": "Plane-wave PAW DFT in our DFT code, at the one k-point (¼, ¼, ¼) and at the film's own fixed lattice. r²SCAN found the structures, with the middle of a smooth cutoff at 330 eV in the searches and then at 540 eV. HSE06, DD-PBE0 and HISS are single points at those structures, at 510 eV. DD-PBE0 has 1/ε∞ = 0.26 of exact exchange, by the film's calculated ε∞, and HISS is a double range-separated hybrid. An even number of electrons was relaxed without spin, and then tested for a lower magnetic state in r²SCAN, but in the hybrids only at a peroxide's saddles with a narrow gap. \"HSE06, relaxed\" is no single point, but has each structure converged again in HSE06. At each charge DFT relaxed starting structures about the site. Where a first round of those gave a form of the wanted sort, with an even number of electrons, a learned potential proposed more. The lowest form of that sort was taken, which needn't be the lowest in the cell. Where hops were searched, it then settled, step by step, into any lower minimum that it reaches with its charge kept, either over less than 0.2 eV or, if that minimum is no hop away, by a way no higher than its lowest hop. The film wasn't annealed about it. At −2 the added O is an oxide ion like the rest, and is taken to be the one that is left over when all O are matched to the perfect film's sites by the least movement. At 0 two O are bonded, as a peroxide. The first starts lay within about 3.5 Å of the chosen O, and were followed wherever they relaxed to. The charge −1, which has one hole within 4.2 Å of the added O, was searched from their forms. A single hole counts as trapped if two atoms have at least 0.45 of its spin in r²SCAN, by Hirshfeld's moments. r²SCAN tends to spread a hole, and to distort the film too little about it. It may find none where a hybrid would, and the hybrids' single points may bind one too weakly. That, or a missed form, would make the correlation energy U too low. So a hole was also relaxed in HSE06 directly, with the metals pushed back from one O near the defect, and the spin set there. It began from r²SCAN's lowest minimum, or from the form with no hole, and r²SCAN's starts may include its result. In \"HSE06, relaxed\", levels and comparisons between sites take the lower of the two forms, unless that hole went over 4.2 Å away. Where it's over 0.1 eV the lower, those comparisons leave out the other methods' values that involve this charge, as a film's means always do. They leave out those values in every method where HSE06's hole didn't stay at the defect, and r²SCAN's lies over 0.2 eV above one that spread or went elsewhere. A hop moves the defect by over 1.5 Å, or changes which anions are bonded to each other. It keeps its charge all the way, and in r²SCAN has a barrier back of at least 0.15 eV. Ways on which the charge leaves for a band weren't aimed at, and don't count. An oxide ion often moves by pushing on the next, so any O within 3 Å of it may make that move. But where the spare's own place moves no more than 1.5 Å, it's called a rearrangement, and isn't ranked among the ion's hops. A peroxide's paths were searched without spin, so a lower one on which its two holes part would be missed. A hop's barrier is r²SCAN's highest saddle over the start, with no zero-point energy or correction for images. Where it has several, those within 0.1 eV of that one were tested too, and some lower ones, as where its prefactor is large. So was every saddle at which a peroxide's bond is over 1.6 Å long, or shared with a third O, as the hybrids raise those. Its rate adds the waiting time over any of them that lengthens the wait by a quarter or more in some method. An untested one may still be the slowest. A rate is along that one way, and counts no time in any minimum but the start. A hop's end may fall further. A single hop may be undone, so these aren't the activation energies of diffusion. Climbing-image nudged elastic bands (NEBs) ran towards the likeliest neighbouring minima. A saddle was sought at each hump, and any that converged was relaxed down both sides, until saddles, or NEBs with no hump, joined the two ends, or a few rounds had run. The lowest hops found are given, with each sort of end in turn. Rates are from harmonic transition-state theory with quantum modes and no thermal expansion, times Skodje and Truhlar's tunnelling factor for a parabolic barrier. A prefactor is one saddle's rate divided by exp(−barrier/kT), so it includes the zero-point energy, which the barrier leaves out. Every method's rate has r²SCAN's prefactor, in which any other mode within 15 cm⁻¹ of zero counts as 15. The modes are the whole cell's, at the lower cutoff. Structures and charges are r²SCAN's. A way that was still unjoined after a few rounds of NEBs was dropped, unless those put it under every joined hop, in which case more were run. In, Ga and Zn count as bonded to O, F or N within 2.65, 2.35 and 2.5 Å, and to Cl within 0.35 more. Two anions are bonded within 2.1 Å, or 2.3 with Cl. A metal's count of O leaves out an added O₂. Its bond to O is broken or made if it passes that length by 0.15 Å on both sides.", "film's_making": "The film is modelled by 7 cubic, periodic and stoichiometric cells of 162 atoms, with no surface and no hydrogen of their own. A learned potential cooled each from a melt, at 10 K/ps from 1,900 to 700 K, at no pressure. 3 more of this film's cells were dropped for beginning to crystallise. r²SCAN relaxed the cells to zero pressure, though a cube keeps a shear stress of about 1 GPa, and aged them: it put a vacancy (neutral, and +2) or a proton at each O, or a hydride beside each metal atom, relaxed, undid that and relaxed again, and kept any form that was over 0.04 eV lower with no O–O or metal–metal bond. A wider search can still find lower ones. A sputtered or ALD film isn't made so, and its structure may differ.", "known_errors": "At 14 sites of seven such defects in two compositions, r²SCAN's search was repeated with about twice the starts and paths. Two, of F and Cl in an O's place, found lower starts and hadn't ended. Of the others' 14 lowest barriers, eight stayed within 0.05 eV, and six fell, by 3 to 23%, so a lower hop is often missed. Converged again in cells four times as large, in r²SCAN at the lower cutoff, 13 barriers moved by 0.06 eV (root mean square; 4% of their mean), and one of them by about 20%. Another, which moves 26 atoms, didn't converge there. At the same structures, 94 r²SCAN barriers, none of them O₂'s, differed in VASP by 0.05 eV (root mean square; 4% of their mean), and the oxide ion's by 9%. Against the RPA at the same structures, 131 barriers of F, Cl, N₂ and the oxide ion differed by 8% in r²SCAN, 4% in HSE06, 5% in DD-PBE0 and 14% in HISS (root mean squares, over their mean of 1.3 eV). But 31 of a peroxide were on average 5% under the RPA's in r²SCAN, and 28% over it in HSE06, 33% in DD-PBE0 and 55% in HISS. These defects' prefactors weren't tested, and nor was the harmonic approximation.", "lab_check": "We know of no measured barrier or rate that is surely this defect's, so these values are unchecked.", "cell": {"atoms": "In24 Ga12 Zn36 O90", "side_Å": 12.63, "film's_density_g/cm³": 6.06}, "site": "cell 2, site 155, an O that was chosen at random, apart from its cell's others", "charges": [{"charge": "−2", "start": {"it_is": "an oxide ion", "its_anions": [{"atom": "O", "its_metals_(and_how_many_O_each_has)": "Zn at 2.02 Å (4 O), Zn at 2.03 Å (4 O), In at 2.16 Å (6 O), In at 2.18 Å (5 O)", "Bader_charge_e": -1.3}]}, "other_charges'_lowest_forms,_with_electrons_at_the_conduction_edge": {"0": {"away_Å": 4.4, "over_this_start,_with_that_move_but_no_barrier_eV": {"r²SCAN": 2.07, "HSE06": 2.34, "DD-PBE0": 3.02, "HISS": 3.15, "HSE06, relaxed": 2.38}}, "−1": {"away_Å": 0.1, "over_this_start,_with_that_move_but_no_barrier_eV": {"HSE06, relaxed": 1.56}}}, "search": "22 relaxations at neighbouring places, 17 NEBs and 18 saddles, some of which may be the same", "hops": [{"hop": "the spare oxide ion moves on", "the_spare's_place_moves,_whichever_O_takes_it,_by_Å": 4.96, "saddles_on_the_way": 4, "film's_change": {"furthest_move": "O by 2.87 Å", "move_over_0.5_Å": "3 O, 2 In and 2 Zn", "bonds_broken": "6 In–O, 1 Ga–O and 2 Zn–O", "bonds_made": "3 In–O, 2 Ga–O and 3 Zn–O"}, "saddle": {"its_unstable_mode_moves_most": "Zn", "moving_O's_metals": "Ga at 1.90 Å (4 O), In at 2.11 Å (5 O), In at 2.32 Å (6 O)", "atoms_within_3.5_Å_of_the_moving_O_xyz": "O 0.00 0.00 0.00; Ga -1.64 -0.91 -0.30; In 0.60 0.49 -1.96; In 0.64 -1.72 1.42; Zn -0.47 2.05 1.57; O -1.49 -1.75 1.33; O 0.20 -1.60 -2.43; O -3.02 0.33 -0.24; O 0.94 2.55 -1.80; O -1.47 1.03 -2.72; O -1.43 2.94 0.06; Zn -2.46 1.88 -1.24; O -1.72 1.08 2.64; O 0.48 -0.57 3.30; O -2.27 -1.76 -1.83", "imaginary_wavenumber_cm⁻¹": 70}, "end": {"it_is": "an oxide ion", "its_anions": [{"atom": "O", "its_metals_(and_how_many_O_each_has)": "Ga at 2.03 Å (5 O), In at 2.15 Å (5 O), In at 2.22 Å (5 O), In at 2.26 Å (5 O)", "Bader_charge_e": -1.29}]}, "end_over_the_start_eV": {"r²SCAN": 1.35, "HSE06": 1.25, "DD-PBE0": 1.25, "HISS": 1.19, "HSE06, relaxed": 1.26}, "barrier_eV": {"r²SCAN": 1.52, "HSE06": 1.6, "DD-PBE0": 1.61, "HISS": 1.76, "HSE06, relaxed": 1.59}, "barrier's_range_across_methods": {"eV": 0.24, "percent_of_their_mean": 15}, "zero-point_change_eV": -0.05, "other_saddles_that_slow_it": [{"over_r²SCAN's_highest_eV": {"r²SCAN": 0.0, "HSE06": -0.06, "DD-PBE0": -0.07, "HISS": -0.21}, "imaginary_wavenumber_cm⁻¹": 24, "zero-point_change_eV": 0.02, "prefactor_THz": {"100 °C": 1.6, "250 °C": 1.8, "400 °C": 1.9}}, {"over_r²SCAN's_highest_eV": {"r²SCAN": -0.04, "HSE06": -0.07, "DD-PBE0": -0.07, "HISS": -0.15}, "imaginary_wavenumber_cm⁻¹": 57, "zero-point_change_eV": -0.02, "prefactor_THz": {"100 °C": 11.0, "250 °C": 11.0, "400 °C": 11.0}}, {"over_r²SCAN's_highest_eV": {"r²SCAN": -0.13, "HSE06": -0.29, "DD-PBE0": -0.31, "HISS": -0.54}, "imaginary_wavenumber_cm⁻¹": 75, "zero-point_change_eV": 0.05, "prefactor_THz": {"100 °C": 0.68, "250 °C": 0.89, "400 °C": 1.0}}], "rates": {"100 °C": {"prefactor_THz": 88.0, "log10_of_the_rate_per_second": {"r²SCAN": -8.3, "HSE06": -8.7, "DD-PBE0": -8.6, "HISS": -9.9, "HSE06, relaxed": -8.6}, "range_in_decades": 1.6}, "250 °C": {"prefactor_THz": 75.0, "log10_of_the_rate_per_second": {"r²SCAN": -2.5, "HSE06": -2.7, "DD-PBE0": -2.6, "HISS": -3.3, "HSE06, relaxed": -2.6}, "range_in_decades": 0.8}, "400 °C": {"prefactor_THz": 71.0, "log10_of_the_rate_per_second": {"r²SCAN": 0.8, "HSE06": 0.7, "DD-PBE0": 0.7, "HISS": 0.3, "HSE06, relaxed": 0.7}, "range_in_decades": 0.5}}, "notes": ["Its rates count the other saddles given too, while the barrier and the prefactor beside them are those of r²SCAN's highest alone. A height over it is from single points at both saddles, as the search left them, with spin tested only at a narrow gap. Relaxed HSE06 takes HSE06's."]}, {"hop": "the spare oxide ion moves on", "the_spare's_place_moves,_whichever_O_takes_it,_by_Å": 3.19, "saddles_on_the_way": 2, "film's_change": {"furthest_move": "O by 3.19 Å", "move_over_0.5_Å": "7 O, 2 Zn and 2 In", "bonds_broken": "4 In–O and 3 Zn–O", "bonds_made": "3 In–O, 2 Ga–O and 5 Zn–O"}, "saddle": {"its_unstable_mode_moves_most": "O", "moving_O's_metals": "Zn at 1.96 Å (4 O), In at 2.06 Å (5 O), Ga at 2.08 Å (5 O), Ga at 2.27 Å (5 O)", "atoms_within_3.5_Å_of_the_moving_O_xyz": "O 0.00 0.00 0.00; Zn -1.86 0.61 -0.03; In 1.91 -0.65 -0.39; Ga 0.36 2.04 0.10; Ga -0.74 -2.09 0.50; O -1.04 1.82 1.38; O 2.09 1.58 -0.53; O -2.35 -1.09 0.69; O 1.08 -2.46 0.37; O -0.74 -0.81 -2.62; O -0.74 2.57 -1.43; Zn -0.96 1.09 -2.75; Zn -0.19 1.14 3.12", "imaginary_wavenumber_cm⁻¹": 106}, "end": {"it_is": "an oxide ion", "its_anions": [{"atom": "O", "its_metals_(and_how_many_O_each_has)": "Zn at 1.92 Å (4 O), Ga at 1.93 Å (5 O), In at 2.10 Å (5 O), Zn at 2.14 Å (5 O)", "Bader_charge_e": -1.29}]}, "end_over_the_start_eV": {"r²SCAN": 1.42, "HSE06": 1.37, "DD-PBE0": 1.38, "HISS": 1.39, "HSE06, relaxed": 1.38}, "barrier_eV": {"r²SCAN": 1.76, "HSE06": 1.77, "DD-PBE0": 1.78, "HISS": 1.9, "HSE06, relaxed": 1.77}, "barrier's_range_across_methods": {"eV": 0.14, "percent_of_their_mean": 8}, "zero-point_change_eV": -0.03, "rates": {"100 °C": {"prefactor_THz": 19.0, "log10_of_the_rate_per_second": {"r²SCAN": -10.5, "HSE06": -10.6, "DD-PBE0": -10.8, "HISS": -12.4, "HSE06, relaxed": -10.6}, "range_in_decades": 1.9}, "250 °C": {"prefactor_THz": 17.0, "log10_of_the_rate_per_second": {"r²SCAN": -3.7, "HSE06": -3.8, "DD-PBE0": -4.0, "HISS": -5.1, "HSE06, relaxed": -3.8}, "range_in_decades": 1.4}, "400 °C": {"prefactor_THz": 16.0, "log10_of_the_rate_per_second": {"r²SCAN": 0.0, "HSE06": -0.1, "DD-PBE0": -0.2, "HISS": -1.0, "HSE06, relaxed": -0.1}, "range_in_decades": 1.1}}}], "barriers_of_the_other_hops_that_were_found,_in_r²SCAN_at_the_lower_cutoff_eV": [1.86, 2.3, 2.6], "notes": ["In relaxed HSE06, another charge's lowest form lies under the top of every hop that was found, so it may sooner change its charge. Doing so in place may take more."]}, {"charge": "0", "start": {"it_is": "a peroxide ion", "bonds": ["O–O at 1.488 Å"], "its_anions": [{"atom": "O", "its_metals_(and_how_many_O_each_has)": "Zn at 2.00 Å (4 O), Zn at 2.02 Å (4 O), Zn at 2.04 Å (4 O)", "Bader_charge_e": -0.75}, {"atom": "O", "its_metals_(and_how_many_O_each_has)": "In at 2.25 Å (5 O), In at 2.32 Å (5 O)", "Bader_charge_e": -0.67}]}, "other_charges'_lowest_forms,_with_electrons_at_the_conduction_edge": {"−1": {"away_Å": 4.3, "over_this_start,_with_that_move_but_no_barrier_eV": {"HSE06, relaxed": -0.82}}, "−2": {"away_Å": 4.4, "over_this_start,_with_that_move_but_no_barrier_eV": {"r²SCAN": -2.07, "HSE06": -2.34, "DD-PBE0": -3.02, "HISS": -3.15, "HSE06, relaxed": -2.38}}}, "search": "36 relaxations at neighbouring places, 31 NEBs and 39 saddles, some of which may be the same", "hops": [{"hop": "the O–O bond passes to another pair of O", "saddles_on_the_way": 6, "film's_change": {"furthest_move": "O by 3.18 Å", "move_over_0.5_Å": "4 O and 1 Zn", "bonds_broken": "2 In–O, 1 Ga–O and 5 Zn–O", "bonds_made": "2 In–O, 2 Ga–O and 4 Zn–O"}, "saddle": {"its_unstable_mode_moves_most": "O", "bonds": ["O–O at 2.036 Å", "O–O at 1.984 Å"], "its_anions": [{"atom": "O", "its_metals_(and_how_many_O_each_has)": "Ga at 2.08 Å (5 O), In at 2.13 Å (5 O), Zn at 2.41 Å (5 O)", "Bader_charge_e": -0.71}, {"atom": "O", "its_metals_(and_how_many_O_each_has)": "Zn at 2.03 Å (4 O), In at 2.16 Å (5 O), In at 2.22 Å (6 O)", "Bader_charge_e": -1.03}, {"atom": "O", "its_metals_(and_how_many_O_each_has)": "Zn at 1.94 Å (4 O), Zn at 1.97 Å (5 O), Zn at 1.98 Å (4 O)", "Bader_charge_e": -1.01}], "moving_O's_metals": "Ga at 2.08 Å (5 O), In at 2.13 Å (5 O), Zn at 2.41 Å (5 O)", "atoms_within_3.5_Å_of_the_moving_O_xyz": "O 0.00 0.00 0.00; O -1.01 0.59 -1.60; O 1.30 0.00 1.57; Ga -1.39 -1.35 0.74; In 2.06 0.37 -0.41; Zn -1.81 1.59 -0.11; O -2.51 0.11 0.87; O -1.32 -2.26 -0.91; Zn 0.34 1.51 2.54; O -0.76 2.62 1.23; O 1.80 2.42 -0.56; O -0.76 -1.87 2.37; Zn -2.26 -0.81 -2.07; O 2.00 -0.22 -2.49; Ga 0.41 3.43 0.02", "imaginary_wavenumber_cm⁻¹": 280}, "end": {"it_is": "a peroxide ion", "bonds": ["O–O at 1.521 Å"], "its_anions": [{"atom": "O", "its_metals_(and_how_many_O_each_has)": "Zn at 2.09 Å (4 O), In at 2.29 Å (6 O), In at 2.48 Å (5 O)", "Bader_charge_e": -0.72}, {"atom": "O", "its_metals_(and_how_many_O_each_has)": "Ga at 2.06 Å (5 O), In at 2.08 Å (5 O)", "Bader_charge_e": -0.73}]}, "end_over_the_start_eV": {"r²SCAN": -0.01, "HSE06": 0.01, "DD-PBE0": 0.02, "HISS": 0.08, "HSE06, relaxed": 0.01}, "barrier_eV": {"r²SCAN": 0.83, "HSE06": 1.33, "DD-PBE0": 1.38, "HISS": 1.77, "HSE06, relaxed": 1.32}, "barrier's_range_across_methods": {"eV": 0.94, "percent_of_their_mean": 71}, "zero-point_change_eV": -0.05, "rates": {"100 °C": {"prefactor_THz": 14.0, "log10_of_the_rate_per_second": {"r²SCAN": 1.9, "HSE06": -4.9, "DD-PBE0": -5.5, "HISS": -10.8, "HSE06, relaxed": -4.7}, "range_in_decades": 12.7}, "250 °C": {"prefactor_THz": 11.0, "log10_of_the_rate_per_second": {"r²SCAN": 5.0, "HSE06": 0.2, "DD-PBE0": -0.3, "HISS": -4.1, "HSE06, relaxed": 0.3}, "range_in_decades": 9.1}, "400 °C": {"prefactor_THz": 9.4, "log10_of_the_rate_per_second": {"r²SCAN": 6.8, "HSE06": 3.0, "DD-PBE0": 2.6, "HISS": -0.3, "HSE06, relaxed": 3.1}, "range_in_decades": 7.1}}}], "barriers_of_the_other_hops_that_were_found,_in_r²SCAN_at_the_lower_cutoff_eV": [0.9, 0.91, 0.97, 1.34, 1.78, 1.85], "notes": ["In r²SCAN, HSE06, DD-PBE0, HISS and relaxed HSE06, another charge's lowest form lies under the top of every hop that was found, so it may sooner change its charge in a film that has free electrons. Doing so in place may take more."]}], "note_on_the_runs": "A run of rough relaxations has up to four, with the time of all and the steps of the longest.", "run_times": ["rough r²SCAN relaxations of a search, in our DFT code, 21 runs (163 atoms): 227 to 1,172 s each on 4 vCPUs (AMD EPYC, AMD EPYC 9755, Intel Xeon).", "rough r²SCAN bands, with their saddles and descents, in our DFT code, 48 runs (163 atoms): 173 to 6,355 s each on 4 vCPUs (AMD EPYC, AMD EPYC 9755, Intel Xeon).", "r²SCAN saddle search and single point, in our DFT code, 3 runs (163 atoms): 247 to 395 s each on 8 vCPUs (Intel Xeon).", "single points in HSE06, DD-PBE0, HISS, with the search for lower states, in our DFT code, 6 runs (163 atoms): 37 to 56 s each on one H100.", "HSE06 saddle search and single point, in our DFT code, 3 runs (163 atoms): 28 to 30 s each on one H100.", "r²SCAN relaxation and single point, in our DFT code, 3 runs (163 atoms): 194 to 219 s each on 8 vCPUs (AMD EPYC, AMD EPYC 9755, Intel Xeon).", "HSE06 relaxation and single point, in our DFT code, 3 runs (163 atoms): 21 to 24 s each on one H100.", "the whole cell's rough r²SCAN force constants, by finite differences, in our DFT code, 8 runs (163 atoms): 165 to 225 s each on one H100.", "single points in r²SCAN, HSE06, DD-PBE0, HISS, with the search for lower states, in our DFT code, 4 runs (163 atoms): 48 to 60 s each on one H100."]}